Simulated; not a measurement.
{"material": "P6₃/mmc La(0001) on Pm-3m Ca₃BiN(110)", "family": "metals on semiconductors and insulators", "design": {"substrate": "Ca3BiN", "film": "La", "fit": 1}, "method": "One abrupt interface between two stoichiometric slabs in vacuum, at 0 K, with the film strained to the substrate. Indices are on the axes of each space group's standard setting. Each crystal was relaxed beforehand in r²SCAN+rVV10 in VASP. The learned potential PET-MAD ranked its faces and endings, and with D3 chose the arrangement, and but for magnetic metals and some other magnets set the film's thinning and inner displacements and each slab's far face, which DFT holds as they are. r²SCAN+rVV10 in our DFT code (PAW, 480 eV, dipole correction) relaxed up to 6 Å on each side of the interface, and the same atoms of each slab alone, for up to three pairs of endings. The values are those of the pair with the highest work of separation less the cost of its two cuts, which is the potential's less what the bare slabs gain in DFT. Band edges are those of the unstrained bulk crystals in HSE06, plus any spin–orbit shift, lined up by the atoms' potentials in each slab's middle, and followed to the interface along any field there. The spin–orbit shifts of Ca₃BiN are HSE06's own, on that build. They're how far the whole zone's edges move, against the mean potential, when the coupling is turned on.", "check_against_measurements": {"summary": "The barriers were compared with published measurements on 249 pairs, whatever face was measured and with a pair's two barriers related by its measured gap, and were 0.45 eV off for electrons and 0.53 for holes (root mean square), with the largest misses on wide gaps. Their differences between two substrates under one metal beat predicting none, though for electrons only narrowly without the gaps of over 5 eV, but those between two metals on one substrate didn't: they were 0.44 eV off against 0.38, though 70% of those measured at 0.2 eV or more had the right sign. The works were compared with those of 62 pairs, mostly from liquid drops on ceramics or glass and then raised by 28% (the median by which the solid metals' calculated surface energies exceed their liquids' measured surface tensions), and were 0.76 J/m² too high on average, most of all on nitrides, SiC and diamond, and their differences were worse than predicting none (1.04 against 0.54 J/m²). The dipole is unchecked. Where two metals' barriers were calculated to differ by 0.65 eV or more, the measured difference was typically a third of that, so a ranking of metals is the calculation's, and may not hold in real contacts. The 25 electron barriers that were calculated at 0.6 eV or less, with 1.5 eV or more for holes, were 0.5 eV too low on average. About a fifth of the library was added after this comparison: most of its magnets, ordered alloys and semimetals, every crystal of over 24 atoms, and those with Pr, Nd or a noble gas. Eleven electron barriers with those metals, seven of them Cr's, were then 0.77 eV off, or 0.43 without Cr on BN, which was 2.2 eV too low. Three more were stopped unfinished.", "properties": {"electron barrier": {"bar": "missed, with an error in a change of substrate of 0.63 eV, against a bar of 0.40 and 1.31 for predicting no change", "least_change_taken_as_resolved": "0.65 eV"}, "hole barrier": {"bar": "missed, with an error in a change of substrate of 0.80 eV, against a bar of 0.40 and 1.71 for predicting no change", "least_change_taken_as_resolved": "0.8 eV"}}, "failed": {"a barrier's change between two metals on one substrate": "an error of 0.44 eV, against a bar of 0.40 and 0.38 for predicting no change", "work of separation": "an error in a change of 1.04 J/m², against a bar of 0.45 and 0.54 for predicting no change"}}, "known_limit": "Against measurements of liquid metals on crystals with a gap, this method's works of separation did worse than predicting no change. They are those of ideal, clean faces, and can be many times the measured ones, above all on diamond, SiC and nitrides.", "warnings": ["Nothing tests how far the two crystals would react in time, or whether this interface could be grown. Other faces, endings or oxygen contents can give very different values."], "caution": "Some of these results are doubtful; see the notes after them.", "substrate": {"formula": "Ca3BiN", "space_group": "Pm-3m", "lattice_lengths_A": [4.877, 4.877, 4.877], "face": "(110)", "cells_in_the_ending": 1, "outer_planes_before_relaxing": "Ca, CaBiN at 1.7 Å (the cut goes through a plane of Ca₂, and leaves it partly filled, with Ca)", "on_the_relaxed_bare_face": "each element's outermost atom lies at a depth of 0.0 Å for Ca, 1.3 Å for Bi and 1.4 Å for N", "hse06_gap_eV": 0.6, "r2scan_rvv10_gap_without_spin_orbit_coupling_eV": 0.7, "spin_orbit_coupling_included": true, "bare_ionisation_energy_eV": 1.72, "bare_electron_affinity_eV": 1.12}, "film": {"formula": "La", "space_group": "P6_3/mmc", "lattice_lengths_A": [3.75, 3.75, 11.956], "face": "(0001)", "cells_in_the_ending": 1, "outer_planes_before_relaxing": "La, La at 3.0 Å", "note": "The lattice lengths are the unstrained crystal's, and the bare levels the strained film's.", "bare_work_function_eV": 3.41}, "fit": "11 cells of La(0001) on 4 of Ca₃BiN(110), with [5-4-10] along [001], in 134.5 Å² and 184 atoms; the film is strained by +3.5% and −3.0% in the plane and −0.4% along its normal", "values": {"electron_barrier_eV": 0.02, "hole_barrier_eV": 0.58, "work_of_separation_J_per_m2": null, "shortest_distance_across_A": 2.35, "interface_dipole_eV": 2.26}, "standard_errors": {"electron_barrier_eV": 0.2, "hole_barrier_eV": 0.2, "interface_dipole_eV": 0.2}, "definitions": {"electron_barrier_eV": "The substrate's conduction edge less the Fermi level.", "hole_barrier_eV": "The Fermi level less the substrate's valence edge.", "work_of_separation_J_per_m2": "The energy to part the interface into two relaxed slabs, with the film still strained.", "shortest_distance_across_A": "The shortest distance between an atom of the substrate and one of the film.", "interface_dipole_eV": "How far joining raises the film's levels against the substrate's, from where a common vacuum level puts them.", "standard_errors": "Rough allowances for tied endings, a field in a slab, charge in r²SCAN's bands or a semimetal's gap on the k-mesh. They aren't statistical, and leave out the method's own error."}, "search": ["Ca₃BiN ends, before relaxing and in one cell of its face, in Ca, CaBiN at 1.7 Å (the cut goes through a plane of Ca₂, and leaves it partly filled, with Ca)", "La ends, before relaxing and in one cell of its face, in La, La at 3.0 Å"], "other_endings": [], "bonding": "shortest distance across 2.35 Å (La–N, the film's atom first); contacts within 1.17 times their covalent radii and 0.7 Å of both atoms' shortest: La–N 3.0 per nm² at 2.35–2.37 Å, La–Ca 9.7 per nm² at 3.40–4.13 Å, La–Bi 2.2 per nm² at 3.61–3.78 Å", "structure": {"cell_A": [[9.754, 0.0, 0.0], [0.0, 13.794, 0.0], [0.0, 0.0, 48.0]], "symbols": "Ca Ca Bi N Ca Ca Ca Bi N Ca Ca Ca Bi N Ca Ca Ca Bi N Ca Ca Ca Bi N Ca Ca Ca Bi N Ca Ca Ca Bi N Ca Ca Ca Bi N Ca Ca Ca Bi N Ca Ca Ca Bi N Ca Ca Ca Bi N Ca Ca Ca Bi N Ca Ca Ca Bi N Ca Ca Ca Bi N Ca Ca Ca Bi N Ca Ca Ca Bi N Ca Ca Ca Bi N Ca Ca Ca Bi N Ca Ca Ca Bi N Ca Ca Ca Bi N Ca Ca Ca Bi N Ca Ca Ca Bi N Ca Ca Ca Bi N Ca Ca Ca Bi N Ca Ca Ca Bi N Ca Ca Ca Bi N Ca Ca Ca Bi N Ca Ca Ca Bi N Ca La La La La La La La La La La La La La La La La La La La La La La La La La La La La La La La La La La La La La La La La La La La La", "substrate_atoms": 140, "positions_from_the_learned_potential_A": [[2.44, 5.34, 7.04], [0.0, 3.28, 8.35], [9.75, 13.71, 8.39], [2.43, 3.6, 8.39], [2.44, 1.62, 9.92], [2.44, 5.09, 10.23], [0.0, 0.01, 11.81], [9.75, 3.4, 11.82], [2.44, 0.01, 11.83], [2.44, 5.17, 13.52], [2.44, 1.72, 13.52], [0.0, 3.45, 15.24], [0.0, 0.0, 15.24], [2.44, 3.45, 15.24], [2.44, 1.72, 16.97], [2.44, 5.17, 16.97], [0.0, 0.0, 18.69], [0.0, 3.45, 18.69], [2.44, 0.0, 18.69], [2.44, 5.17, 20.41], [2.44, 1.72, 20.41], [0.0, 3.45, 22.14], [0.0, 0.0, 22.14], [2.44, 3.45, 22.14], [2.44, 1.72, 23.86], [2.44, 5.17, 23.86], [9.75, 13.78, 25.58], [9.75, 3.44, 25.6], [2.44, 13.77, 25.63], [2.46, 5.15, 27.18], [2.44, 1.69, 27.31], [9.75, 3.54, 28.92], [0.02, 0.1, 29.02], [2.43, 3.43, 29.06], [2.49, 5.35, 30.45], [2.44, 12.23, 7.04], [0.0, 10.18, 8.35], [9.75, 6.81, 8.39], [2.43, 10.5, 8.39], [2.44, 8.52, 9.92], [2.44, 11.99, 10.23], [0.0, 6.91, 11.81], [9.75, 10.29, 11.82], [2.44, 6.9, 11.83], [2.44, 12.07, 13.52], [2.44, 8.62, 13.52], [0.0, 10.35, 15.24], [0.0, 6.9, 15.24], [2.44, 10.35, 15.24], [2.44, 8.62, 16.97], [2.44, 12.07, 16.97], [0.0, 6.9, 18.69], [0.0, 10.35, 18.69], [2.44, 6.9, 18.69], [2.44, 12.07, 20.41], [2.44, 8.62, 20.41], [0.0, 10.35, 22.14], [0.0, 6.9, 22.14], [2.44, 10.35, 22.14], [2.44, 8.62, 23.86], [2.44, 12.07, 23.86], [9.75, 6.91, 25.55], [0.01, 10.36, 25.63], [2.44, 6.9, 25.61], [2.51, 12.09, 27.32], [2.45, 8.57, 27.38], [0.02, 10.45, 28.93], [9.75, 6.91, 28.97], [2.4, 10.3, 29.26], [2.45, 12.17, 30.86], [7.31, 5.34, 7.04], [4.88, 3.28, 8.35], [4.87, 13.71, 8.39], [7.31, 3.6, 8.39], [7.32, 1.62, 9.92], [7.32, 5.09, 10.23], [4.88, 0.01, 11.81], [4.87, 3.4, 11.82], [7.31, 0.01, 11.83], [7.32, 5.17, 13.52], [7.32, 1.72, 13.52], [4.88, 3.45, 15.24], [4.88, 0.0, 15.24], [7.32, 3.45, 15.24], [7.32, 1.72, 16.97], [7.32, 5.17, 16.97], [4.88, 0.0, 18.69], [4.88, 3.45, 18.69], [7.32, 0.0, 18.69], [7.32, 5.17, 20.41], [7.32, 1.72, 20.41], [4.88, 3.45, 22.14], [4.88, 0.0, 22.14], [7.32, 3.45, 22.14], [7.32, 1.72, 23.86], [7.32, 5.17, 23.86], [4.87, 0.01, 25.55], [4.88, 3.43, 25.61], [7.3, 13.77, 25.62], [7.29, 5.17, 27.22], [7.31, 1.68, 27.33], [4.87, 3.41, 29.02], [4.86, 0.01, 29.07], [7.31, 3.47, 29.08], [7.24, 5.3, 30.6], [7.31, 12.23, 7.04], [4.88, 10.18, 8.35], [4.87, 6.81, 8.39], [7.31, 10.5, 8.39], [7.32, 8.52, 9.92], [7.32, 11.99, 10.23], [4.88, 6.91, 11.81], [4.87, 10.29, 11.82], [7.31, 6.9, 11.83], [7.32, 12.07, 13.52], [7.32, 8.62, 13.52], [4.88, 10.35, 15.24], [4.88, 6.9, 15.24], [7.32, 10.35, 15.24], [7.32, 8.62, 16.97], [7.32, 12.07, 16.97], [4.88, 6.9, 18.69], [4.88, 10.35, 18.69], [7.32, 6.9, 18.69], [7.32, 12.07, 20.41], [7.32, 8.62, 20.41], [4.88, 10.35, 22.14], [4.88, 6.9, 22.14], [7.32, 10.35, 22.14], [7.32, 8.62, 23.86], [7.32, 12.07, 23.86], [4.88, 6.92, 25.55], [4.85, 10.34, 25.66], [7.31, 6.89, 25.6], [7.23, 12.03, 27.21], [7.31, 8.58, 27.34], [4.86, 10.21, 29.22], [4.9, 6.9, 28.98], [7.35, 10.25, 29.12], [7.38, 12.15, 30.46], [8.98, 13.13, 40.96], [7.05, 13.56, 38.23], [5.9, 12.09, 35.49], [5.44, 0.0, 32.64], [1.88, 10.63, 40.96], [9.71, 11.06, 38.23], [8.2, 9.04, 35.14], [9.34, 11.01, 33.23], [5.43, 11.88, 40.96], [3.5, 12.31, 38.23], [2.24, 10.97, 34.73], [9.52, 0.37, 32.75], [1.0, 6.86, 40.96], [8.82, 7.29, 38.23], [7.42, 5.52, 34.67], [7.66, 8.77, 31.02], [4.54, 8.12, 40.96], [2.61, 8.55, 38.23], [1.25, 7.25, 34.64], [2.02, 8.91, 31.15], [8.09, 9.37, 40.96], [6.16, 9.8, 38.23], [4.67, 8.34, 35.62], [5.26, 10.36, 33.09], [0.11, 3.1, 40.96], [7.93, 3.53, 38.23], [6.73, 2.25, 34.99], [4.51, 3.47, 33.04], [3.66, 4.36, 40.96], [1.73, 4.79, 38.23], [0.65, 2.97, 35.26], [0.23, 4.77, 32.99], [7.2, 5.61, 40.96], [5.27, 6.04, 38.23], [3.78, 4.78, 35.62], [4.71, 7.01, 32.61], [2.77, 0.59, 40.96], [0.84, 1.02, 38.23], [9.24, 13.32, 35.79], [7.48, 2.11, 31.02], [6.32, 1.85, 40.96], [4.39, 2.28, 38.23], [3.01, 0.71, 34.86], [2.28, 2.03, 30.95]], "relaxed_positions_A": [[2.44, 5.34, 7.04], [0.0, 3.28, 8.35], [9.75, 13.71, 8.39], [2.43, 3.6, 8.39], [2.44, 1.62, 9.92], [2.44, 5.09, 10.23], [0.0, 0.01, 11.81], [9.75, 3.4, 11.82], [2.44, 0.01, 11.83], [2.44, 5.17, 13.52], [2.44, 1.72, 13.52], [0.0, 3.45, 15.24], [0.0, 0.0, 15.24], [2.44, 3.45, 15.24], [2.44, 1.72, 16.97], [2.44, 5.17, 16.97], [0.0, 0.0, 18.69], [0.0, 3.45, 18.69], [2.44, 0.0, 18.69], [2.44, 5.17, 20.41], [2.44, 1.72, 20.41], [0.0, 3.45, 22.14], [0.0, 0.0, 22.14], [2.44, 3.45, 22.14], [2.44, 1.72, 23.86], [2.44, 5.17, 23.86], [9.76, 13.79, 25.6], [9.75, 3.44, 25.58], [2.44, 13.78, 25.62], [2.43, 5.16, 27.18], [2.45, 1.69, 27.31], [9.74, 3.47, 28.96], [0.03, 0.07, 29.06], [2.44, 3.44, 29.03], [2.42, 5.36, 30.42], [2.44, 12.23, 7.04], [0.0, 10.18, 8.35], [9.75, 6.81, 8.39], [2.43, 10.5, 8.39], [2.44, 8.52, 9.92], [2.44, 11.99, 10.23], [0.0, 6.91, 11.81], [9.75, 10.29, 11.82], [2.44, 6.9, 11.83], [2.44, 12.07, 13.52], [2.44, 8.62, 13.52], [0.0, 10.35, 15.24], [0.0, 6.9, 15.24], [2.44, 10.35, 15.24], [2.44, 8.62, 16.97], [2.44, 12.07, 16.97], [0.0, 6.9, 18.69], [0.0, 10.35, 18.69], [2.44, 6.9, 18.69], [2.44, 12.07, 20.41], [2.44, 8.62, 20.41], [0.0, 10.35, 22.14], [0.0, 6.9, 22.14], [2.44, 10.35, 22.14], [2.44, 8.62, 23.86], [2.44, 12.07, 23.86], [9.75, 6.92, 25.56], [0.01, 10.35, 25.61], [2.44, 6.9, 25.59], [2.48, 12.1, 27.33], [2.44, 8.57, 27.38], [-0.0, 10.45, 28.96], [9.73, 6.92, 28.96], [2.4, 10.3, 29.25], [2.42, 12.16, 30.87], [7.31, 5.34, 7.04], [4.88, 3.28, 8.35], [4.87, 13.71, 8.39], [7.31, 3.6, 8.39], [7.32, 1.62, 9.92], [7.32, 5.09, 10.23], [4.88, 0.01, 11.81], [4.87, 3.4, 11.82], [7.31, 0.01, 11.83], [7.32, 5.17, 13.52], [7.32, 1.72, 13.52], [4.88, 3.45, 15.24], [4.88, 0.0, 15.24], [7.32, 3.45, 15.24], [7.32, 1.72, 16.97], [7.32, 5.17, 16.97], [4.88, 0.0, 18.69], [4.88, 3.45, 18.69], [7.32, 0.0, 18.69], [7.32, 5.17, 20.41], [7.32, 1.72, 20.41], [4.88, 3.45, 22.14], [4.88, 0.0, 22.14], [7.32, 3.45, 22.14], [7.32, 1.72, 23.86], [7.32, 5.17, 23.86], [4.87, 0.01, 25.57], [4.88, 3.44, 25.59], [7.31, 13.78, 25.61], [7.32, 5.19, 27.25], [7.31, 1.67, 27.33], [4.89, 3.52, 28.99], [4.87, 0.03, 29.06], [7.32, 3.46, 29.09], [7.35, 5.27, 30.68], [7.31, 12.23, 7.04], [4.88, 10.18, 8.35], [4.87, 6.81, 8.39], [7.31, 10.5, 8.39], [7.32, 8.52, 9.92], [7.32, 11.99, 10.23], [4.88, 6.91, 11.81], [4.87, 10.29, 11.82], [7.31, 6.9, 11.83], [7.32, 12.07, 13.52], [7.32, 8.62, 13.52], [4.88, 10.35, 15.24], [4.88, 6.9, 15.24], [7.32, 10.35, 15.24], [7.32, 8.62, 16.97], [7.32, 12.07, 16.97], [4.88, 6.9, 18.69], [4.88, 10.35, 18.69], [7.32, 6.9, 18.69], [7.32, 12.07, 20.41], [7.32, 8.62, 20.41], [4.88, 10.35, 22.14], [4.88, 6.9, 22.14], [7.32, 10.35, 22.14], [7.32, 8.62, 23.86], [7.32, 12.07, 23.86], [4.88, 6.92, 25.57], [4.86, 10.34, 25.62], [7.31, 6.9, 25.58], [7.25, 12.05, 27.23], [7.3, 8.58, 27.32], [4.83, 10.29, 29.17], [4.9, 6.92, 29.01], [7.31, 10.27, 29.11], [7.35, 12.18, 30.5], [9.92, 11.26, 41.41], [7.99, 11.69, 38.68], [5.88, 12.11, 35.79], [5.5, 0.08, 32.79], [2.82, 8.75, 41.41], [10.65, 9.19, 38.68], [8.34, 9.3, 35.54], [9.18, 10.96, 33.23], [6.37, 10.01, 41.41], [4.44, 10.44, 38.68], [2.14, 10.99, 34.93], [9.56, 0.52, 32.79], [1.94, 4.99, 41.41], [9.76, 5.42, 38.68], [7.35, 5.81, 34.99], [7.47, 8.81, 30.97], [5.48, 6.25, 41.41], [3.55, 6.68, 38.68], [1.32, 7.03, 34.94], [2.09, 8.88, 31.13], [9.03, 7.5, 41.41], [7.1, 7.93, 38.68], [4.76, 8.48, 35.77], [5.17, 10.48, 33.28], [1.05, 1.23, 41.41], [8.87, 1.66, 38.68], [6.79, 2.17, 35.34], [4.56, 3.64, 33.26], [4.6, 2.48, 41.41], [2.67, 2.92, 38.68], [0.49, 3.09, 35.68], [0.51, 4.59, 33.14], [8.14, 3.74, 41.41], [6.21, 4.17, 38.68], [3.77, 4.93, 35.86], [4.57, 6.88, 32.61], [3.71, -1.28, 41.41], [1.78, -0.85, 38.68], [9.18, 13.44, 35.86], [7.27, 2.03, 30.97], [7.26, -0.02, 41.41], [5.33, 0.41, 38.68], [3.01, 0.81, 35.14], [2.45, 2.04, 30.91]], "largest_force_eV_per_A": 0.312}, "notes_on_the_results": {"warnings": ["Ca₃BiN's bare levels, and so the dipole, are those of its partly filled plane, and may be far from a real surface's. So may the line-up, where the crystals hardly bond.", "The Fermi level has reached r²SCAN's own conduction band, whose carriers hold it back, so the barriers are less sure. The edges are read just behind the relaxed atoms.", "The joined cell has rearranged, moving an atom of La in La by 5.7 Å, and another search could end elsewhere.", "Alone, the slab of La has rearranged, moving an atom of La by 2.2 Å. Its bare levels are that slab's, and the work is measured against it.", "In the joined cell, through much of the slab of La, some distances between neighbours have changed by about 0.6 Å beyond any strain, so it may no longer have the structure that is named.", "Relaxation hadn't settled in the joined cell (0.31 eV/Å).", "The comparison with measurements had no search of the whole zone, and took every spin–orbit shift from r²SCAN, so it doesn't test how the edges of Ca₃BiN are found here."], "why_null": "Values of work_of_separation_J_per_m2 that aren't known to be sound are left out."}, "run_times": ["structure search with the learned potential PET-MAD and D3 (184 atoms): 296 s on 16 vCPUs (AMD EPYC).", "r²SCAN+rVV10 potentials and edges of a bulk crystal in our DFT code (5 atoms): 5 s on 16 vCPUs (AMD EPYC).", "HSE06 band edges of a bulk crystal in our DFT code (5 atoms): 7 s on 16 vCPUs (AMD EPYC).", "r²SCAN+rVV10 relaxation of a slab in our DFT code, 5 runs (44 to 184 atoms): 1,112 to 8,269 s each on 16 vCPUs (Intel Xeon).", "r²SCAN+rVV10 single point of a slab in our DFT code (184 atoms): 1,362 s on 60 vCPUs (Intel Xeon).", "r²SCAN+rVV10 relaxation of a slab in our DFT code (140 atoms): 242 s on 16 vCPUs (Intel Xeon).", "r²SCAN+rVV10 single point of a slab in our DFT code (140 atoms): 170 s on 16 vCPUs (Intel Xeon).", "r²SCAN+rVV10 single point of a slab in our DFT code (44 atoms): 201 s on 16 vCPUs (Intel Xeon).", "HSE06 band edges of Ca₃BiN, at listed points and over the zone, in our DFT code (5 atoms): 8 s on 16 vCPUs (AMD EPYC).", "HSE06 band edges of Ca₃BiN over the zone, without and with spin–orbit coupling, each started from r²SCAN, in our DFT code (5 atoms): 58 s on 16 vCPUs (Intel Xeon)."]}